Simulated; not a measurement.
{"series": "Local modes of N_C–N_i in 4H-SiC, by charge", "what_changes": "the charge", "about": "These values are gathered from the members' own records, and the series may have further members that aren't given here. A pair of members is compared in the methods that have both. The methods disagree on it if two put it in opposite orders, each by more than any stated margin, and it's otherwise too close to tell if one is within that margin. Signs are counted likewise. A percentage is null where the mean size is within the margin. Agreement between methods doesn't show that they're right.", "quantities": [{"quantity": "the harmonic wavenumber of the highest local vibrational mode of the defect's light atoms and their neighbours, in cm⁻¹", "methods_and_checks": ["Plane-wave PAW DFT in VASP, by finite displacements, in cells of 64 to 224 sites. Each method relaxes the defect itself, on one fixed lattice. A mode counts as local only outside the host's phonon bands, so a defect with none may still vibrate faster than one whose mode lies in a gap between them. Another method's value is for the mode that is highest in r²SCAN, though it may not be that method's own highest. It's r²SCAN's value times their ratio, which may be from a smaller cell or fewer k-points. A small v is a vacancy. For modes of heavier atoms, r²SCAN passed a check against 45 measured lines in semiconductors, with none in an oxide. It found no mode for one. Its harmonic values of the rest were 2.0% off on average and 9% at worst, and its changes between defects in one host were 8% off, with the right sign in 269 of the 270 that were over 3%. HSE06 was about 2% off, and PBEsol and RPBE 3 to 4% too low."], "members": [{"member": "0", "note": "In r²SCAN it lies 28% above the host's phonon bands. The light atom with the largest share is N (51%), which is nearest to N at 1.41 Å and Si at 1.69 Å.", "r²SCAN": 1227.0, "HSE06": 1279.0, "PBEsol": 1224.0, "RPBE": 1208.0}, {"member": "+1", "note": "In r²SCAN it lies 37% above the host's phonon bands. The light atom with the largest share is N (45%), which is nearest to C at 1.39 Å and Si at 1.67 Å.", "r²SCAN": 1309.0, "HSE06": 1343.0, "PBEsol": 1302.0, "RPBE": 1289.0}], "agreement": {"margin": 10.0, "all methods": {"on_each_member's_sign": {"agree": 2, "disagree": 0}, "on_each_pair's_order": {"agree": 1, "disagree": 0}}, "HSE06 against r²SCAN": {"on_each_member's_sign": {"agree": 2, "disagree": 0}, "on_each_pair's_order": {"agree": 1, "disagree": 0}, "mean_difference": 43.0, "mean_absolute_difference_as_percent_of_the_mean_size": 3.4, "mean_absolute_difference_in_changes_between_members_as_percent_of_their_mean_size": 22.0}, "PBEsol against r²SCAN": {"on_each_member's_sign": {"agree": 2, "disagree": 0}, "on_each_pair's_order": {"agree": 1, "disagree": 0}, "mean_difference": -5.0, "mean_absolute_difference_as_percent_of_the_mean_size": 0.4, "mean_absolute_difference_in_changes_between_members_as_percent_of_their_mean_size": 4.9}, "RPBE against r²SCAN": {"on_each_member's_sign": {"agree": 2, "disagree": 0}, "on_each_pair's_order": {"agree": 1, "disagree": 0}, "mean_difference": -19.5, "mean_absolute_difference_as_percent_of_the_mean_size": 1.5, "mean_absolute_difference_in_changes_between_members_as_percent_of_their_mean_size": 1.2}}}]}